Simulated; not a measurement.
{"material": "I4₁/amd Mo₂N(100) on F-43m ZnS(110)", "family": "metals on semiconductors and insulators", "design": {"substrate": "ZnS", "film": "Mo2N", "fit": 1}, "method": "One abrupt interface between two stoichiometric slabs in vacuum, at 0 K, with the film strained to the substrate. Indices are on the axes of each space group's standard setting. Each crystal was relaxed beforehand in r²SCAN+rVV10 in VASP. The learned potential PET-MAD ranked its faces and endings, and with D3 chose the arrangement, and but for magnetic metals and some other magnets set the film's thinning and inner displacements and each slab's far face, which DFT holds as they are. r²SCAN+rVV10 in our DFT code (PAW, 480 eV, dipole correction) relaxed up to 6 Å on each side of the interface, and the same atoms of each slab alone, for up to three pairs of endings. The values are those of the pair with the highest work of separation less the cost of its two cuts, which is the potential's less what the bare slabs gain in DFT. Band edges are those of the unstrained bulk crystals in HSE06, plus any spin–orbit shift from r²SCAN in VASP, lined up by the atoms' potentials in each slab's middle, and followed to the interface along any field there.", "check_against_measurements": {"summary": "The barriers were compared with published measurements on 249 pairs, whatever face was measured and with a pair's two barriers related by its measured gap, and were 0.45 eV off for electrons and 0.53 for holes (root mean square), with the largest misses on wide gaps. Their differences between two substrates under one metal beat predicting none, though for electrons only narrowly without the gaps of over 5 eV, but those between two metals on one substrate didn't: they were 0.44 eV off against 0.38, though 70% of those measured at 0.2 eV or more had the right sign. The works were compared with those of 62 pairs, mostly from liquid drops on ceramics or glass and then raised by 28% (the median by which the solid metals' calculated surface energies exceed their liquids' measured surface tensions), and were 0.76 J/m² too high on average, most of all on nitrides, SiC and diamond, and their differences were worse than predicting none (1.04 against 0.54 J/m²). The dipole is unchecked. Where two metals' barriers were calculated to differ by 0.65 eV or more, the measured difference was typically a third of that, so a ranking of metals is the calculation's, and may not hold in real contacts. The 25 electron barriers that were calculated at 0.6 eV or less, with 1.5 eV or more for holes, were 0.5 eV too low on average. About a fifth of the library was added after this comparison: most of its magnets, ordered alloys and semimetals, every crystal of over 24 atoms, and those with Pr, Nd or a noble gas. Eleven electron barriers with those metals, seven of them Cr's, were then 0.77 eV off, or 0.43 without Cr on BN, which was 2.2 eV too low. Three more were stopped unfinished.", "properties": {"electron barrier": {"bar": "missed, with an error in a change of substrate of 0.63 eV, against a bar of 0.40 and 1.31 for predicting no change", "least_change_taken_as_resolved": "0.65 eV"}, "hole barrier": {"bar": "missed, with an error in a change of substrate of 0.80 eV, against a bar of 0.40 and 1.71 for predicting no change", "least_change_taken_as_resolved": "0.8 eV"}}, "failed": {"a barrier's change between two metals on one substrate": "an error of 0.44 eV, against a bar of 0.40 and 0.38 for predicting no change", "work of separation": "an error in a change of 1.04 J/m², against a bar of 0.45 and 0.54 for predicting no change"}}, "known_limit": "Against measurements of liquid metals on crystals with a gap, this method's works of separation did worse than predicting no change. They are those of ideal, clean faces, and can be many times the measured ones, above all on diamond, SiC and nitrides. Our DFT code often warns that a k-mesh, which is shifted off Γ, lacks the crystal's symmetry. For 107 bulk crystals with that warning, the HSE06 gaps were within 0.1 eV of VASP's. Its effect on the slabs is untested.", "warnings": ["Nothing tests how far the two crystals would react in time, or whether this interface could be grown. Other faces, endings or oxygen contents can give very different values."], "caution": "Some of these results are doubtful; see the notes after them.", "substrate": {"formula": "ZnS", "space_group": "F-43m", "lattice_lengths_A": [5.37, 5.37, 5.37], "face": "(110)", "cells_in_the_ending": 1, "outer_planes_before_relaxing": "ZnS, ZnS at 1.9 Å", "on_the_relaxed_bare_face": "each element's outermost atom lies at a depth of 0.0 Å for S and 0.6 Å for Zn", "hse06_gap_eV": 3.4, "r2scan_rvv10_gap_without_spin_orbit_coupling_eV": 2.7, "spin_orbit_coupling_included": true, "bare_ionisation_energy_eV": 6.79, "bare_electron_affinity_eV": 3.39}, "film": {"formula": "Mo2N", "space_group": "I4_1/amd", "lattice_lengths_A": [4.255, 4.255, 7.913], "face": "(100)", "cells_in_the_ending": 1, "outer_planes_before_relaxing": "Mo₄N₂, Mo₄N₂ at 2.1 Å", "on_the_relaxed_bare_face": "each element's outermost atom lies at a depth of 0.0 Å for N and 0.2 Å for Mo", "note": "The lattice lengths are the unstrained crystal's, and the bare levels the strained film's.", "bare_work_function_eV": 4.02}, "fit": "3 cells of Mo₂N(100) on 5 of ZnS(110), with [011] along [1-11], in 102.0 Å² and 208 atoms; the film is strained by +3.5% and −2.5% in the plane and −0.2% along its normal", "values": {"electron_barrier_eV": 1.16, "hole_barrier_eV": 2.24, "work_of_separation_J_per_m2": 1.35, "shortest_distance_across_A": 2.35, "interface_dipole_eV": -0.53}, "standard_errors": {}, "definitions": {"electron_barrier_eV": "The substrate's conduction edge less the Fermi level.", "hole_barrier_eV": "The Fermi level less the substrate's valence edge.", "work_of_separation_J_per_m2": "The energy to part the interface into two relaxed slabs, with the film still strained.", "shortest_distance_across_A": "The shortest distance between an atom of the substrate and one of the film.", "interface_dipole_eV": "How far joining raises the film's levels against the substrate's, from where a common vacuum level puts them."}, "search": ["the learned potential PET-MAD, with D3's dispersion, relaxed 32 placings, and has a work of separation of 1.39 J/m² for this one", "ZnS ends, before relaxing and in one cell of its face, in ZnS, ZnS at 1.9 Å", "Mo₂N ends, before relaxing and in one cell of its face, in Mo₄N₂, Mo₄N₂ at 2.1 Å"], "other_endings": [], "bonding": "shortest distance across 2.35 Å (N–Zn, the film's atom first); contacts within 1.17 times their covalent radii and 0.7 Å of both atoms' shortest: Mo–S 10.8 per nm² at 2.46–2.71 Å, Mo–Zn 10.8 per nm² at 2.56–3.10 Å", "structure": {"cell_A": [[-7.595, 5.37, 0.0], [-3.798, -10.741, 0.0], [0.0, 0.0, 43.2]], "symbols": "Zn S Zn S Zn S Zn S Zn S Zn S Zn S Zn S Zn S Zn S Zn S Zn S Zn S Zn S Zn S Zn S Zn S Zn S Zn S Zn S Zn S Zn S Zn S Zn S Zn S Zn S Zn S Zn S Zn S Zn S Zn S Zn S Zn S Zn S Zn S Zn S Zn S Zn S Zn S Zn S Zn S Zn S Zn S Zn S Zn S Zn S Zn S Zn S Zn S Zn S Mo Mo Mo Mo N N Mo Mo Mo Mo N N Mo Mo Mo Mo N N Mo Mo Mo Mo N N Mo Mo Mo Mo N N Mo Mo Mo Mo N N Mo Mo Mo Mo N N Mo Mo Mo Mo N N Mo Mo Mo Mo N N Mo Mo Mo Mo N N Mo Mo Mo Mo N N Mo Mo Mo Mo N N Mo Mo Mo Mo N N Mo Mo Mo Mo N N Mo Mo Mo Mo N N Mo Mo Mo Mo N N Mo Mo Mo Mo N N Mo Mo Mo Mo N N", "substrate_atoms": 100, "positions_from_the_learned_potential_A": [[-5.7, -2.3, 7.11], [-3.8, -1.25, 6.55], [-7.59, -5.37, 8.49], [-5.7, -4.03, 8.59], [-5.7, -2.67, 10.5], [-7.59, -1.32, 10.45], [-3.8, -0.0, 12.37], [-5.7, -4.03, 12.37], [-5.7, -2.69, 14.26], [-3.8, -1.34, 14.26], [-7.6, -5.37, 16.16], [-5.7, -4.03, 16.16], [-5.7, -2.69, 18.06], [-7.6, -1.34, 18.06], [-7.62, -5.42, 20.01], [-5.69, -4.08, 20.01], [-5.64, -2.83, 21.96], [-7.48, -1.44, 21.76], [-9.26, -5.57, 24.17], [-5.48, -3.55, 24.36], [-5.7, 3.07, 7.11], [-7.6, -6.62, 6.55], [-7.59, -0.0, 8.49], [-5.7, 1.34, 8.59], [-5.7, 2.7, 10.5], [-7.59, 4.05, 10.45], [-7.6, -5.37, 12.37], [-5.7, 1.34, 12.37], [-5.7, 2.69, 14.26], [-7.6, -6.71, 14.26], [-7.6, 0.0, 16.16], [-5.7, 1.34, 16.16], [-5.7, 2.69, 18.06], [-7.6, 4.03, 18.06], [-7.53, -0.0, 19.92], [-5.67, 1.37, 19.96], [-5.61, 2.77, 21.81], [-7.56, 4.08, 21.74], [-7.4, 0.05, 23.47], [-5.43, 1.15, 23.46], [-1.9, -2.3, 7.11], [-7.6, 4.12, 6.55], [-3.8, -5.37, 8.49], [-1.9, -4.03, 8.59], [-1.9, -2.67, 10.5], [-3.8, -1.32, 10.45], [-0.0, -0.0, 12.37], [-1.9, -4.03, 12.37], [-1.9, -2.69, 14.26], [-7.6, 4.03, 14.26], [-3.8, -5.37, 16.16], [-1.9, -4.03, 16.16], [-1.9, -2.69, 18.06], [-3.8, -1.34, 18.06], [-3.79, -5.41, 19.95], [-1.87, -4.11, 19.89], [-1.79, -2.65, 21.64], [-3.76, -1.49, 21.72], [-3.44, -5.36, 23.61], [-1.61, -3.93, 23.52], [-5.7, -7.67, 7.11], [-3.8, -6.62, 6.55], [-3.8, -0.0, 8.49], [-5.7, -9.4, 8.59], [-5.7, -8.05, 10.5], [-7.59, -6.69, 10.45], [-3.8, -5.37, 12.37], [-1.9, 1.34, 12.37], [-5.7, -8.06, 14.26], [-3.8, -6.71, 14.26], [-3.8, 0.0, 16.16], [-1.9, 1.34, 16.16], [-5.7, -8.06, 18.06], [-7.6, -6.71, 18.06], [-3.8, 0.02, 19.94], [-5.74, -9.32, 20.03], [-5.89, -7.93, 21.93], [-7.69, -6.48, 22.09], [-3.9, -0.56, 23.79], [-5.71, -9.33, 23.78], [-9.5, -2.3, 7.11], [-7.6, -1.25, 6.55], [-7.59, 5.37, 8.49], [-9.49, -4.03, 8.59], [-9.49, -2.67, 10.5], [-3.8, -6.69, 10.45], [-7.6, -0.0, 12.37], [-9.49, -4.03, 12.37], [-9.49, -2.69, 14.26], [-7.6, -1.34, 14.26], [0.0, 0.0, 16.16], [-9.49, -4.03, 16.16], [-9.49, -2.69, 18.06], [-3.8, -6.71, 18.06], [-3.83, -10.65, 19.9], [-9.49, -4.01, 20.0], [-9.43, -2.66, 21.87], [-3.8, -6.77, 21.87], [-0.42, -0.29, 23.76], [-8.82, -3.17, 24.23], [-9.36, -5.4, 36.38], [-4.55, -9.99, 36.38], [-6.41, 2.47, 36.3], [-3.7, 1.84, 36.3], [-7.38, -4.71, 36.65], [-2.74, 0.06, 36.65], [-5.42, 0.63, 34.35], [-8.48, -7.07, 34.35], [-10.22, -3.7, 34.42], [-7.49, -4.53, 34.42], [-3.64, 1.77, 34.3], [-6.47, -6.42, 34.3], [-9.3, -5.4, 32.26], [-4.61, -9.99, 32.26], [-6.35, 2.46, 32.22], [-3.76, 1.84, 32.22], [-7.35, -4.63, 32.26], [-2.77, -0.02, 32.27], [-5.52, 0.86, 30.15], [-8.4, -7.31, 30.1], [-10.13, -3.8, 30.15], [-7.52, -4.41, 30.13], [-3.55, 1.62, 30.16], [-6.57, -6.27, 30.12], [-9.18, -5.63, 28.01], [-4.68, -9.78, 28.06], [-6.47, 2.56, 27.98], [-3.74, 1.78, 28.04], [-7.43, -4.51, 27.96], [-2.7, -0.1, 27.97], [-5.5, 0.89, 25.96], [-8.34, -7.24, 26.03], [-10.29, -3.68, 26.05], [-7.39, -4.4, 25.86], [-3.59, 1.57, 26.02], [-6.52, -6.31, 25.84], [-1.77, -1.82, 36.38], [-4.55, -1.04, 36.38], [-2.61, -4.69, 36.3], [-7.5, 0.05, 36.3], [-7.38, 4.24, 36.65], [-6.53, -1.73, 36.65], [-9.22, -1.16, 34.35], [-8.48, 1.88, 34.35], [-2.62, -0.12, 34.42], [-7.49, 4.43, 34.42], [-7.44, -0.02, 34.3], [-6.47, 2.53, 34.3], [-1.71, -1.82, 32.26], [-4.61, -1.04, 32.26], [-2.55, -4.7, 32.22], [-7.55, 0.05, 32.22], [-7.35, 4.32, 32.26], [-6.57, -1.81, 32.27], [-9.31, -0.9, 30.09], [-8.41, 1.65, 30.12], [-2.56, -0.22, 30.14], [-7.55, 4.53, 30.16], [-7.36, -0.16, 30.06], [-6.57, 2.66, 30.11], [-1.68, -1.98, 27.99], [-4.65, -0.86, 27.96], [-2.63, -4.64, 28.01], [-7.5, -0.05, 27.89], [-7.42, 4.48, 28.11], [-6.5, -1.94, 28.02], [-9.43, -0.92, 25.99], [-8.52, 1.74, 25.98], [-2.41, -0.23, 25.88], [-7.32, 4.4, 26.11], [-7.49, -0.16, 25.68], [-6.53, 2.61, 25.82], [-5.57, -3.61, 36.38], [-8.35, -2.83, 36.38], [-6.41, -6.48, 36.3], [-3.7, -7.11, 36.3], [-3.58, -2.92, 36.65], [-10.33, -3.52, 36.65], [-5.42, -8.32, 34.35], [-4.69, -5.28, 34.35], [-6.42, -1.91, 34.42], [-3.69, -2.73, 34.42], [-3.64, -7.18, 34.3], [-2.67, -4.63, 34.3], [-5.51, -3.61, 32.26], [-8.4, -2.83, 32.26], [-6.35, -6.49, 32.22], [-3.76, -7.11, 32.22], [-3.55, -2.84, 32.26], [-10.37, -3.6, 32.27], [-5.51, -8.07, 30.11], [-4.61, -5.5, 30.12], [-6.35, -2.0, 30.13], [-3.76, -2.62, 30.13], [-3.55, -7.32, 30.1], [-2.78, -4.47, 30.14], [-5.45, -3.79, 28.05], [-8.47, -2.64, 27.91], [-6.41, -6.4, 27.98], [-3.67, -7.26, 27.97], [-3.63, -2.74, 27.99], [-10.25, -3.77, 28.07], [-5.55, -8.21, 26.04], [-4.57, -5.47, 26.0], [-6.43, -1.87, 26.01], [-3.83, -2.47, 25.92], [-3.68, -7.31, 25.77], [-2.83, -4.35, 26.01]], "relaxed_positions_A": [[-5.7, -2.3, 7.11], [-3.8, -1.25, 6.55], [-7.59, -5.37, 8.49], [-5.7, -4.03, 8.59], [-5.7, -2.67, 10.5], [-7.59, -1.32, 10.45], [-3.8, 0.0, 12.37], [-5.7, -4.03, 12.37], [-5.7, -2.69, 14.26], [-3.8, -1.34, 14.26], [-7.6, -5.37, 16.16], [-5.7, -4.03, 16.16], [-5.7, -2.69, 18.06], [-7.6, -1.34, 18.06], [-7.62, -5.43, 20.03], [-5.7, -4.08, 19.98], [-5.65, -2.76, 21.88], [-7.53, -1.43, 21.76], [-9.44, -5.36, 24.39], [-5.57, -3.37, 24.39], [-5.7, 3.07, 7.11], [-7.6, -6.62, 6.55], [-7.59, -0.0, 8.49], [-5.7, 1.34, 8.59], [-5.7, 2.7, 10.5], [-7.59, 4.05, 10.45], [-7.6, -5.37, 12.37], [-5.7, 1.34, 12.37], [-5.7, 2.69, 14.26], [-7.6, -6.71, 14.26], [-7.6, 0.0, 16.16], [-5.7, 1.34, 16.16], [-5.7, 2.69, 18.06], [-7.6, 4.03, 18.06], [-7.53, 0.01, 19.93], [-5.68, 1.4, 19.98], [-5.61, 2.82, 21.87], [-7.58, 4.08, 21.75], [-7.48, 0.11, 23.44], [-5.49, 1.15, 23.5], [-1.9, -2.3, 7.11], [-7.6, 4.12, 6.55], [-3.8, -5.37, 8.49], [-1.9, -4.03, 8.59], [-1.9, -2.67, 10.5], [-3.8, -1.32, 10.45], [0.0, 0.0, 12.37], [-1.9, -4.03, 12.37], [-1.9, -2.69, 14.26], [-7.6, 4.03, 14.26], [-3.8, -5.37, 16.16], [-1.9, -4.03, 16.16], [-1.9, -2.69, 18.06], [-3.8, -1.34, 18.06], [-3.79, -5.41, 19.97], [-1.88, -4.11, 19.88], [-1.81, -2.65, 21.64], [-3.76, -1.45, 21.73], [-3.53, -5.37, 23.66], [-1.68, -3.91, 23.53], [-5.7, -7.67, 7.11], [-3.8, -6.62, 6.55], [-3.8, -0.0, 8.49], [-5.7, -9.4, 8.59], [-5.7, -8.05, 10.5], [-7.59, -6.69, 10.45], [-3.8, -5.37, 12.37], [-1.9, 1.34, 12.37], [-5.7, -8.06, 14.26], [-3.8, -6.71, 14.26], [-3.8, 0.0, 16.16], [-1.9, 1.34, 16.16], [-5.7, -8.06, 18.06], [-7.6, -6.71, 18.06], [-3.82, 0.03, 19.95], [-5.74, -9.34, 20.01], [-5.89, -7.94, 21.9], [-7.65, -6.48, 22.07], [-3.95, -0.59, 23.86], [-5.75, -9.27, 23.82], [-9.5, -2.3, 7.11], [-7.6, -1.25, 6.55], [-7.59, 5.37, 8.49], [-9.49, -4.03, 8.59], [-9.49, -2.67, 10.5], [-3.8, -6.69, 10.45], [-7.6, 0.0, 12.37], [-9.49, -4.03, 12.37], [-9.49, -2.69, 14.26], [-7.6, -1.34, 14.26], [0.0, 0.0, 16.16], [-9.49, -4.03, 16.16], [-9.49, -2.69, 18.06], [-3.8, -6.71, 18.06], [-3.83, -10.65, 19.91], [-9.49, -4.01, 20.0], [-9.48, -2.68, 21.91], [-3.82, -6.76, 21.87], [-0.49, -0.24, 23.75], [-8.97, -3.01, 24.31], [-9.45, -5.28, 36.44], [-4.63, -9.87, 36.44], [-6.49, 2.59, 36.36], [-3.79, 1.96, 36.36], [-7.47, -4.59, 36.71], [-2.82, 0.18, 36.72], [-5.51, 0.75, 34.42], [-8.57, -6.95, 34.42], [-10.31, -3.58, 34.48], [-7.57, -4.4, 34.48], [-3.73, 1.89, 34.37], [-6.55, -6.3, 34.37], [-9.39, -5.28, 32.32], [-4.69, -9.87, 32.33], [-6.43, 2.58, 32.28], [-3.84, 1.96, 32.28], [-7.44, -4.51, 32.33], [-2.86, 0.1, 32.33], [-5.59, 0.91, 30.22], [-8.48, -7.15, 30.13], [-10.39, -3.57, 30.2], [-7.48, -4.44, 30.19], [-3.66, 1.76, 30.22], [-6.52, -6.31, 30.18], [-9.26, -5.55, 28.03], [-4.77, -9.7, 28.15], [-6.51, 2.65, 28.04], [-3.8, 1.9, 28.07], [-7.56, -4.34, 28.03], [-2.78, 0.02, 28.05], [-5.53, 0.85, 26.01], [-8.43, -7.1, 26.06], [-10.53, -3.49, 26.15], [-7.42, -4.39, 26.0], [-3.7, 1.73, 26.04], [-6.55, -6.26, 25.88], [-1.86, -1.7, 36.44], [-4.63, -0.92, 36.44], [-2.7, -4.57, 36.36], [-7.58, 0.17, 36.36], [-7.47, 4.36, 36.71], [-6.62, -1.61, 36.72], [-9.31, -1.04, 34.42], [-8.57, 2.01, 34.42], [-2.71, -0.0, 34.48], [-7.57, 4.55, 34.48], [-7.53, 0.1, 34.37], [-6.55, 2.65, 34.37], [-1.79, -1.7, 32.32], [-4.69, -0.92, 32.33], [-2.64, -4.58, 32.28], [-7.64, 0.17, 32.28], [-7.44, 4.44, 32.33], [-6.65, -1.69, 32.33], [-9.38, -0.85, 30.14], [-8.5, 1.81, 30.17], [-2.68, -0.09, 30.22], [-7.63, 4.61, 30.22], [-7.46, -0.03, 30.16], [-6.61, 2.76, 30.22], [-1.76, -1.84, 28.05], [-4.7, -0.89, 28.06], [-2.63, -4.57, 28.05], [-7.63, 0.14, 27.97], [-7.48, 4.57, 28.13], [-6.66, -1.73, 28.1], [-9.42, -0.99, 26.06], [-8.6, 1.91, 25.99], [-2.52, -0.08, 25.96], [-7.43, 4.43, 26.12], [-7.61, 0.0, 25.79], [-6.53, 2.63, 25.95], [-5.65, -3.49, 36.44], [-8.43, -2.71, 36.44], [-6.49, -6.36, 36.36], [-3.79, -6.99, 36.36], [-3.67, -2.8, 36.71], [-10.42, -3.4, 36.72], [-5.51, -8.2, 34.42], [-4.77, -5.15, 34.42], [-6.51, -1.79, 34.48], [-3.78, -2.61, 34.48], [-3.73, -7.06, 34.37], [-2.76, -4.51, 34.37], [-5.59, -3.49, 32.32], [-8.49, -2.71, 32.33], [-6.43, -6.37, 32.28], [-3.84, -6.99, 32.28], [-3.64, -2.72, 32.33], [-10.45, -3.48, 32.33], [-5.53, -8.17, 30.21], [-4.77, -5.17, 30.23], [-6.47, -1.88, 30.22], [-3.8, -2.54, 30.22], [-3.76, -7.05, 30.19], [-2.83, -4.39, 30.19], [-5.56, -3.52, 28.13], [-8.6, -2.47, 28.04], [-6.56, -6.24, 28.04], [-3.73, -7.13, 28.06], [-3.64, -2.72, 28.07], [-10.32, -3.69, 28.1], [-5.57, -8.17, 26.1], [-4.77, -5.15, 25.97], [-6.5, -1.73, 26.07], [-3.86, -2.45, 26.0], [-3.84, -7.01, 25.95], [-2.84, -4.38, 26.04]], "largest_force_eV_per_A": 0.076}, "notes_on_the_results": {"warnings": ["The joined cell has rearranged, moving an atom of Zn in ZnS by 1.9 Å, and another search could end elsewhere.", "The crystals have begun to react or mix, and the values include that. These atoms have lost at least half of their shortest bonds to their own crystal, and are bonded to the other: 1 Zn of ZnS (from S to Mo)."]}, "run_times": ["structure search with the learned potential PET-MAD and D3 (208 atoms): 441 s on 16 vCPUs (AMD EPYC).", "r²SCAN+rVV10 potentials and edges of a bulk crystal in our DFT code (2 atoms): 4 s on 16 vCPUs (AMD EPYC).", "HSE06 band edges of a bulk crystal in our DFT code (2 atoms): 9 s on 16 vCPUs (Intel Xeon).", "r²SCAN+rVV10 relaxation of a slab in our DFT code, 4 runs (100 to 208 atoms): 42 to 2,495 s each on 16 vCPUs (AMD EPYC, Intel Xeon).", "r²SCAN+rVV10 single point of a slab in our DFT code (208 atoms): 294 s on 60 vCPUs (AMD EPYC).", "r²SCAN+rVV10 single point of a slab in our DFT code, 2 runs (100 to 108 atoms): 93 to 142 s each on 16 vCPUs (AMD EPYC)."]}